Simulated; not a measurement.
{"subject": "Diffusion of the O vacancy, at charge 0, along the (01-12) twin boundary of Al2O3 (corundum)", "series": ["Vacancies, alone or with a guest, diffusing along the (01-12) twin boundary of Al2O3 (corundum), in which the moving element or its charge changes", "Diffusion of the O vacancy, at charge 0, along grain boundaries of Al2O3 (corundum), in which the boundary changes"], "method": "Plane-wave PAW r²SCAN, at a cutoff of 540 eV, with no spin–orbit coupling, zero-point energy, tunnelling or entropy. The periodic cell has 400 sites and one defect, 10.3 Å from its images. Its size is fixed, as are the atoms at its second boundary, 17.4 Å away. The perfect crystal's cell has 270 sites, and meshes that are about as dense. A learned potential proposed the defect's forms and the hops between them, some of several atoms at once, within about 4.5 Å of the boundary. An optimiser of ours then relaxed on r²SCAN's forces the forms that might be lowest, and the forms and saddles of the lowest routes, aiming at 0.03 eV/Å, on 2 k-points and with a Gaussian smearing of 0.01 eV. Those runs had no spin. Hops in which atoms pass from site to site in a ring round the cell were left out. Each relaxed hop was traced from end to end, in steps that move no atom by more than about 0.7 Å, so a short one may have no points but its ends and its top. No frequencies were calculated. Each energy is a single point on 2 k-points, with a search for lower electronic states, extrapolated from a smearing of 0.01 eV. In the hybrids that search is the program's lighter one. The other methods are such single points on r²SCAN's deciding structures, on 2 k-points, scaled to their own volume of Al2O3: HSE06 (510 eV, lengths × 0.9986), DD-PBE0 (510 eV, lengths × 0.9956) and PBEsol (510 eV, lengths × 1.0026). Lengths, charges and moments are r²SCAN's. DD-PBE0 is a dielectric-dependent hybrid, whose share of exact exchange, 0.322, is one over r²SCAN's electronic permittivity of the host. Levels are means over the k-points, counted from the perfect crystal's valence edge. One with little share near the defect is the host's. A route is a chain of hops that carries the defect on without end, at least partly along the named direction, and its migration barrier is its highest point over that defect's lowest form. Of the host's atoms only O was sent from site to site, so forms and routes with antisites weren't sought, though any that turned up count. They could raise or lower the barrier. The clean boundary has the crystal's composition, and a strongly bound defect may mean that a real one doesn't. Each migration barrier counts from the lowest state in its own cell, so where the boundary binds the mover it can have a higher one than the crystal and still carry more.", "known_errors": "In random cases with a gap, a second search, twice as hard and on another potential, changed the easiest direction's value by 0.14 eV on average (10% of the mean value), and by over 0.1 eV in 2 of 12, and the other direction's by 0.05 eV on average (3% of the mean value), and by over 0.1 eV in 1 of 10. In tests, mostly of metals' grain boundaries, a new search in a cell of about twice the area changed the easiest direction's value by 0.15 eV on average (8% of the mean value), and by over 0.1 eV in 7 of 12, and the other direction's by 0.13 eV on average (6% of the mean value), and by over 0.1 eV in 3 of 11. One ordered boundary or interface at 0 K isn't a real one, which is more disordered and has many routes.", "lab_check": "This sort missed its lab check, of migration barriers in oxides. The mean error of r²SCAN was 2.69 eV for 6 measured activation energies, none in HfO₂ (75% of their size, with all of ours too low). Differences between movers in one oxide were off by 2.33 eV, or 166% of their measured size. A measured one can include the cost of forming the defect, which a migration barrier doesn't.", "clean_boundary": {"method": "r²SCAN", "crystal": "corundum", "disorientation_deg": 86.01, "energy_J_m2": 0.719, "excess_volume_A": -0.01, "work_of_separation_J_m2": 3.14, "roomiest_hole_radius_A": 1.93, "roomiest_hole_radius_in_the_bulk_A": 1.93, "repeat_in_coincidence_cells": 1, "found_by": "A search of 1,008 trials on interatomic potentials, ranked by the learned PET-MAD, varied the grains' slide, the boundary's number of atoms and its repeat, at the crystal's composition. r²SCAN relaxed the lowest candidates, and this is the lowest of those that ended soundly, or the simplest that ties with it."}, "gap_of_the_perfect_crystal_eV": {"r²SCAN": 7.15, "HSE06": 8.17, "DD-PBE0": 9.82, "PBEsol": 6.04}, "doubts": ["Some of these results are doubtful; see the notes after them."], "in_the_perfect_crystal": [{"defect": "the O vacancy", "searched": {"PET-MAD": {"starts": 5, "forms": 2, "paths": 30}, "r²SCAN": {"forms": 2, "paths": 1, "further_tops_looked_at": 1}}, "forms": [{"form": "A", "emptiest_O_site_before_it_was_emptied": {"neighbours_A": {"Al": [1.86, 1.86, 1.97, 1.97]}, "next_atom_beyond_those_A": 2.53, "Voronoi_volume_A3": 9.4}, "nearest_atom_to_that_site_now_A": 1.76, "levels": {"r²SCAN": {"highest_filled": {"eV": 2.63, "share_near_the_defect": 0.94}, "lowest_empty": {"eV": 7.58, "share_near_the_defect": 0.29}}, "HSE06": {"highest_filled": {"eV": 3.02, "share_near_the_defect": 0.94}, "lowest_empty": {"eV": 8.61, "share_near_the_defect": 0.27}}}, "over_the_lowest_form_eV": {"r²SCAN": 0.0}}, {"form": "B", "emptiest_O_site_before_it_was_emptied": {"neighbours_A": {"Al": [1.86, 1.86, 1.97, 1.97]}, "next_atom_beyond_those_A": 2.53, "Voronoi_volume_A3": 9.4}, "nearest_atom_to_that_site_now_A": 1.76, "levels": {"r²SCAN": {"highest_filled": {"eV": 2.63, "share_near_the_defect": 0.94}, "lowest_empty": {"eV": 7.58, "share_near_the_defect": 0.29}}, "HSE06": {"highest_filled": {"eV": 3.02, "share_near_the_defect": 0.94}, "lowest_empty": {"eV": 8.61, "share_near_the_defect": 0.27}}}, "over_the_lowest_form_eV": {"r²SCAN": 0.0}}], "main_hops": [{"hop": 1, "between_forms": ["B", "B"], "atoms_that_move_A": [["O", 2.71]], "O_at_the_top": {"neighbours_A": {"Al": [1.76, 2.02, 2.07]}, "next_atom_beyond_those_A": 2.3, "Voronoi_volume_A3": 9.8, "Bader_charge_e": -2.02, "moment_muB": -0.01}, "levels": {"r²SCAN": {"highest_filled": {"eV": 4.11, "share_near_the_defect": 0.94}, "lowest_empty": {"eV": 6.09, "share_near_the_defect": 0.92}}, "HSE06": {"highest_filled": {"eV": 4.68, "share_near_the_defect": 0.94}, "lowest_empty": {"eV": 6.95, "share_near_the_defect": 0.92}}}, "top_over_its_two_ends_eV": {"r²SCAN": [4.63, 4.63]}, "top_over_the_lowest_form_eV": {"r²SCAN": 4.63}}], "lowest_route_in_any_direction": {"hops_in_a_repeat": 2, "repeat_A": 5.13, "highest_hop": 1, "migration_barrier_eV": {"r²SCAN": 4.63, "HSE06": 4.75, "DD-PBE0": 4.92, "PBEsol": 4.15}}}], "at_the_boundary": [{"defect": "the O vacancy", "searched": {"PET-MAD": {"starts": 24, "forms": 7, "paths": 219}, "r²SCAN": {"forms": 5, "paths": 5, "further_tops_looked_at": 6}}, "forms": [{"form": "A", "emptiest_O_site_before_it_was_emptied": {"height_A": 0.65, "neighbours_A": {"Al": [1.86, 1.9, 1.95, 2.08]}, "next_atom_beyond_those_A": 2.53, "Voronoi_volume_A3": 9.3}, "nearest_atom_to_that_site_now_A": 1.78, "levels": {"r²SCAN": {"highest_filled": {"eV": 2.72, "share_near_the_defect": 0.93}, "lowest_empty": {"eV": 7.04, "share_near_the_defect": 0.8}}, "HSE06": {"highest_filled": {"eV": 3.12, "share_near_the_defect": 0.93}, "lowest_empty": {"eV": 8.06, "share_near_the_defect": 0.78}}}, "over_the_lowest_form_eV": {"r²SCAN": 0.0}}, {"form": "B", "emptiest_O_site_before_it_was_emptied": {"height_A": 1.75, "neighbours_A": {"Al": [1.85, 1.88, 1.95, 1.97]}, "next_atom_beyond_those_A": 2.49, "Voronoi_volume_A3": 9.1}, "nearest_atom_to_that_site_now_A": 1.74, "levels": {"r²SCAN": {"highest_filled": {"eV": 2.62, "share_near_the_defect": 0.93}, "lowest_empty": {"eV": 7.26, "share_near_the_defect": 0.43}}, "HSE06": {"highest_filled": {"eV": 3.0, "share_near_the_defect": 0.94}, "lowest_empty": {"eV": 8.28, "share_near_the_defect": 0.43}}}, "over_the_lowest_form_eV": {"r²SCAN": 0.03}}, {"form": "C", "emptiest_O_site_before_it_was_emptied": {"height_A": 2.79, "neighbours_A": {"Al": [1.85, 1.86, 1.95, 2.0]}, "next_atom_beyond_those_A": 2.49, "Voronoi_volume_A3": 9.4}, "nearest_atom_to_that_site_now_A": 1.73, "levels": {"r²SCAN": {"highest_filled": {"eV": 2.65, "share_near_the_defect": 0.93}, "lowest_empty": {"eV": 7.37, "share_near_the_defect": 0.27}}}, "over_the_lowest_form_eV": {"r²SCAN": 0.11}}], "main_hops": [{"hop": 1, "between_forms": ["A", "A"], "atoms_that_move_A": [["O", 2.79]], "O_at_the_top": {"height_A": 0.51, "neighbours_A": {"Al": [1.75, 1.89, 1.96]}, "next_atom_beyond_those_A": 2.42, "Voronoi_volume_A3": 9.9, "Bader_charge_e": -1.91, "moment_muB": 0.0}, "levels": {"r²SCAN": {"highest_filled": {"eV": 4.1, "share_near_the_defect": 0.89}, "lowest_empty": {"eV": 6.12, "share_near_the_defect": 0.9}}, "HSE06": {"highest_filled": {"eV": 4.63, "share_near_the_defect": 0.9}, "lowest_empty": {"eV": 6.99, "share_near_the_defect": 0.9}}}, "top_over_its_two_ends_eV": {"r²SCAN": [3.4, 3.4]}, "top_over_the_lowest_form_eV": {"r²SCAN": 3.4}}, {"hop": 2, "between_forms": ["A", "B"], "atoms_that_move_A": [["O", 2.49]], "O_at_the_top": {"height_A": 0.4, "neighbours_A": {"Al": [1.8, 1.97, 1.99]}, "next_atom_beyond_those_A": 2.42, "Voronoi_volume_A3": 10.2, "Bader_charge_e": -1.9, "moment_muB": -0.02}, "levels": {"r²SCAN": {"highest_filled": {"eV": 4.44, "share_near_the_defect": 0.94}, "lowest_empty": {"eV": 6.34, "share_near_the_defect": 0.89}}, "HSE06": {"highest_filled": {"eV": 5.0, "share_near_the_defect": 0.94}, "lowest_empty": {"eV": 7.2, "share_near_the_defect": 0.9}}}, "top_over_its_two_ends_eV": {"r²SCAN": [3.72, 3.68]}, "top_over_the_lowest_form_eV": {"r²SCAN": 3.72}}, {"hop": 3, "between_forms": ["B", "A"], "atoms_that_move_A": [["O", 2.48]], "O_at_the_top": {"height_A": 1.0, "neighbours_A": {"Al": [1.77, 1.78]}, "next_atom_beyond_those_A": 2.14, "Voronoi_volume_A3": 9.9, "Bader_charge_e": -1.85, "moment_muB": -0.01}, "levels": {"r²SCAN": {"highest_filled": {"eV": 4.13, "share_near_the_defect": 0.94}, "lowest_empty": {"eV": 6.06, "share_near_the_defect": 0.91}}, "HSE06": {"highest_filled": {"eV": 4.66, "share_near_the_defect": 0.95}, "lowest_empty": {"eV": 6.89, "share_near_the_defect": 0.92}}}, "top_over_its_two_ends_eV": {"r²SCAN": [3.69, 3.72]}, "top_over_the_lowest_form_eV": {"r²SCAN": 3.72}}], "lowest_route_along_[2-1-10]": {"hops_in_a_repeat": 4, "repeat_A": {"[2-1-10]": 4.76, "[01-1-1]": 0.0}, "highest_hop": 3, "migration_barrier_eV": {"r²SCAN": 3.72, "HSE06": 3.85, "DD-PBE0": 3.99, "PBEsol": 3.47}}, "lowest_route_along_[01-1-1]": {"hops_in_a_repeat": 2, "repeat_A": {"[2-1-10]": 0.0, "[01-1-1]": 5.13}, "highest_hop": 1, "migration_barrier_eV": {"r²SCAN": 3.4, "HSE06": 3.54, "DD-PBE0": 3.66, "PBEsol": 3.22}}}], "result": {"in the perfect crystal": {"migration_barrier_eV": {"r²SCAN": 4.63, "HSE06": 4.75, "DD-PBE0": 4.92, "PBEsol": 4.15}}, "along [2-1-10]": {"migration_barrier_eV": {"r²SCAN": 3.72, "HSE06": 3.85, "DD-PBE0": 3.99, "PBEsol": 3.47}}, "along [01-1-1]": {"migration_barrier_eV": {"r²SCAN": 3.4, "HSE06": 3.54, "DD-PBE0": 3.66, "PBEsol": 3.22}}, "segregation_energy_eV_negative_if_bound": {"r²SCAN": -0.12, "HSE06": -0.13, "DD-PBE0": -0.13, "PBEsol": -0.12}, "easiest_top_over_the_lowest_state_in_the_perfect_crystal_eV": {"r²SCAN": 3.29, "HSE06": 3.41, "DD-PBE0": 3.53, "PBEsol": 3.1}, "easiest_direction_less_the_perfect_crystal_eV": {"r²SCAN": -1.23, "HSE06": -1.22, "DD-PBE0": -1.27, "PBEsol": -0.94}, "agreement": "The methods agree on the sign. In r²SCAN, HSE06, DD-PBE0 and PBEsol the migration barrier is lower along the boundary. They span 0.33 eV, or 26% of the largest.", "with_the_segregation_energy_counted": {"about": "That difference plus the segregation energy is the change in the activation energy of the flux that this defect carries, while it's dilute and in equilibrium with the perfect crystal. A strongly bound one soon fills its sites, and then gains less. Another defect may carry more.", "easiest_direction_less_the_perfect_crystal_eV": {"r²SCAN": -1.35, "HSE06": -1.35, "DD-PBE0": -1.39, "PBEsol": -1.06}, "agreement": "The methods agree on the sign. In r²SCAN, HSE06, DD-PBE0 and PBEsol that flux has a lower activation energy along the boundary. They span 0.33 eV, or 24% of the largest."}, "log10_rates": {"about": "The common logarithm of (kT/h) exp(−E/kT), per second, with that migration barrier as E. The prefactor is assumed, and entropies and correlation are left out, so it may be off by a few powers of ten. It's for a defect that is already there.", "at_400_C": {"easiest direction": {"r²SCAN": -12.3, "HSE06": -13.4, "DD-PBE0": -14.3, "PBEsol": -11.0, "spread": 3.3}, "perfect crystal": {"r²SCAN": -21.5, "HSE06": -22.4, "DD-PBE0": -23.7, "PBEsol": -17.9, "spread": 5.8}}, "at_1000_C": {"easiest direction": {"r²SCAN": -0.0, "HSE06": -0.6, "DD-PBE0": -1.1, "PBEsol": 0.7, "spread": 1.8}, "perfect crystal": {"r²SCAN": -4.9, "HSE06": -5.4, "DD-PBE0": -6.1, "PBEsol": -3.0, "spread": 3.1}}}}, "structures": {"of": "the O vacancy, at the boundary, relaxed in r²SCAN", "cell_A": [[9.519, 5.1299, 0.0], [0.0, 10.2597, 0.0], [0.0, 0.0, 34.7817]], "boundary_at_z_A": 17.39, "symbols": "Al Al Al Al Al Al Al Al Al Al Al Al Al Al Al Al O O O O O O O O O O O O O O O O O O O O O O O O O O O O O O O O Al Al Al Al Al Al Al Al Al Al Al Al Al Al Al Al Al Al Al Al Al Al Al Al Al Al Al Al Al Al Al Al Al Al Al Al Al Al Al Al Al Al Al Al Al Al Al Al Al Al Al Al Al Al Al Al Al Al Al Al Al Al Al Al Al Al Al Al Al Al Al Al Al Al Al Al Al Al Al Al Al Al Al Al Al Al Al Al Al Al Al Al Al Al Al Al Al Al Al Al Al Al Al Al Al Al Al Al Al Al Al Al Al Al Al Al Al Al Al Al Al Al Al Al Al Al Al Al Al Al Al Al Al Al Al Al Al Al Al Al Al Al Al Al O O O O O O O O O O O O O O O O O O O O O O O O O O O O O O O O O O O O O O O O O O O O O O O O O O O O O O O O O O O O O O O O O O O O O O O O O O O O O O O O O O O O O O O O O O O O O O O O O O O O O O O O O O O O O O O O O O O O O O O O O O O O O O O O O O O O O O O O O O O O O O O O O O O O O O O O O O O O O O O O O O O O O O O O O O O O O O O O O O O O O O O O O O O O O O O O O O O O O O O O O O O O O O O", "lowest_form_A": [[3.55, 3.13, 1.0], [1.21, 0.56, 1.0], [3.59, 0.56, 33.78], [1.17, 3.13, 33.78], [3.55, 8.26, 1.0], [1.21, 5.69, 1.0], [3.59, 5.69, 33.78], [1.17, 8.26, 33.78], [8.31, 8.26, 1.0], [5.97, 5.69, 1.0], [8.35, 5.69, 33.78], [5.93, 8.26, 33.78], [8.31, 13.39, 1.0], [5.97, 10.82, 1.0], [8.35, 10.82, 33.78], [5.93, 13.39, 33.78], [0.5, 3.77, 0.65], [4.26, 1.21, 0.65], [2.63, 4.59, 1.75], [2.13, 2.02, 1.75], [4.51, 2.02, 33.03], [0.25, 4.59, 33.03], [2.88, 3.77, 34.13], [1.88, 1.21, 34.13], [0.5, 8.9, 0.65], [4.26, 6.34, 0.65], [2.63, 9.72, 1.75], [2.13, 7.15, 1.75], [4.51, 7.15, 33.03], [0.25, 9.72, 33.03], [2.88, 8.9, 34.13], [1.88, 6.34, 34.13], [5.26, 8.9, 0.65], [9.02, 6.34, 0.65], [7.39, 9.72, 1.75], [6.89, 7.15, 1.75], [9.27, 7.15, 33.03], [5.01, 9.72, 33.03], [7.64, 8.9, 34.13], [6.64, 6.34, 34.13], [5.26, 14.03, 0.65], [9.02, 11.47, 0.65], [7.39, 14.85, 1.75], [6.89, 12.28, 1.75], [9.27, 12.28, 33.03], [5.01, 14.85, 33.03], [7.64, 14.03, 34.13], [6.64, 11.47, 34.13], [1.19, 3.45, 2.45], [3.57, 0.88, 2.45], [1.19, 0.19, 4.5], [3.57, 2.76, 4.5], [1.19, 3.09, 5.93], [3.57, 0.52, 5.93], [1.19, 4.97, 7.99], [3.57, 2.4, 7.99], [3.57, 0.17, 9.41], [1.19, 2.73, 9.41], [3.57, 2.05, 11.47], [1.19, 4.61, 11.47], [3.57, 4.94, 12.89], [1.19, 2.38, 12.89], [3.58, 1.68, 14.94], [1.18, 4.25, 14.94], [1.22, 2.01, 16.4], [3.55, 4.57, 16.4], [1.18, 4.58, 18.39], [3.63, 2.02, 18.33], [1.22, 1.7, 19.84], [3.57, 4.25, 19.84], [1.2, 4.94, 21.89], [3.58, 2.38, 21.89], [1.2, 2.05, 23.31], [3.58, 4.62, 23.31], [3.57, 2.74, 25.38], [1.19, 0.17, 25.38], [1.19, 2.41, 26.8], [3.57, 4.97, 26.8], [3.57, 3.09, 28.86], [1.19, 0.52, 28.86], [3.57, 0.2, 30.28], [1.19, 2.76, 30.28], [3.57, 3.45, 32.33], [1.2, 0.88, 32.33], [1.18, 8.58, 2.45], [3.57, 6.01, 2.45], [1.19, 5.32, 4.5], [3.57, 7.89, 4.5], [1.19, 8.22, 5.93], [3.57, 5.65, 5.93], [1.19, 10.1, 7.99], [3.57, 7.53, 7.99], [3.57, 5.3, 9.41], [1.19, 7.86, 9.41], [3.57, 7.18, 11.47], [1.19, 9.74, 11.47], [3.57, 10.07, 12.88], [1.19, 7.5, 12.89], [3.58, 6.81, 14.94], [1.18, 9.38, 14.94], [1.2, 7.12, 16.39], [3.54, 9.64, 16.38], [1.18, 9.7, 18.39], [3.59, 7.13, 18.4], [1.2, 6.82, 19.84], [3.57, 9.39, 19.84], [1.2, 10.08, 21.89], [3.58, 7.51, 21.89], [1.19, 7.18, 23.32], [3.58, 9.75, 23.31], [3.57, 7.86, 25.38], [1.19, 5.3, 25.38], [1.19, 7.54, 26.8], [3.57, 10.1, 26.8], [3.57, 8.22, 28.86], [1.19, 5.65, 28.86], [3.57, 5.32, 30.28], [1.19, 7.89, 30.28], [3.57, 8.58, 32.33], [1.2, 6.01, 32.33], [5.94, 8.58, 2.45], [8.33, 6.01, 2.45], [5.95, 5.32, 4.5], [8.33, 7.89, 4.5], [5.95, 8.22, 5.93], [8.33, 5.65, 5.93], [5.95, 10.1, 7.99], [8.33, 7.53, 7.99], [8.33, 5.3, 9.41], [5.95, 7.86, 9.41], [8.33, 7.18, 11.47], [5.95, 9.74, 11.47], [8.33, 10.07, 12.89], [5.95, 7.51, 12.89], [8.34, 6.82, 14.94], [5.95, 9.38, 14.94], [5.97, 7.13, 16.39], [8.31, 9.7, 16.4], [5.94, 9.71, 18.39], [8.36, 7.14, 18.39], [5.96, 6.83, 19.84], [8.33, 9.39, 19.84], [5.95, 10.07, 21.89], [8.34, 7.51, 21.89], [5.95, 7.18, 23.32], [8.34, 9.75, 23.31], [8.33, 7.86, 25.38], [5.95, 5.3, 25.38], [5.95, 7.54, 26.8], [8.33, 10.1, 26.8], [8.33, 8.22, 28.86], [5.95, 5.65, 28.86], [8.33, 5.32, 30.28], [5.95, 7.89, 30.28], [8.32, 8.58, 32.33], [5.95, 6.01, 32.33], [5.94, 13.71, 2.45], [8.33, 11.14, 2.45], [5.95, 10.45, 4.5], [8.33, 13.02, 4.5], [5.95, 13.35, 5.93], [8.33, 10.78, 5.93], [5.95, 15.23, 7.99], [8.33, 12.66, 7.99], [8.33, 10.43, 9.41], [5.95, 12.99, 9.41], [8.33, 12.31, 11.47], [5.95, 14.87, 11.47], [8.33, 15.2, 12.89], [5.95, 12.64, 12.89], [8.31, 11.95, 14.95], [5.95, 14.51, 14.95], [5.89, 12.25, 16.42], [8.31, 14.83, 16.39], [5.94, 14.84, 18.4], [8.35, 12.27, 18.39], [5.96, 11.96, 19.84], [8.33, 14.52, 19.84], [5.96, 15.21, 21.89], [8.34, 12.64, 21.89], [5.95, 12.31, 23.32], [8.34, 14.88, 23.32], [8.33, 12.99, 25.38], [5.95, 10.43, 25.38], [5.95, 12.67, 26.8], [8.33, 15.23, 26.8], [8.33, 13.35, 28.86], [5.95, 10.78, 28.86], [8.33, 10.45, 30.28], [5.95, 13.02, 30.28], [8.32, 13.71, 32.33], [5.95, 11.14, 32.33], [0.46, 0.1, 2.79], [4.3, 2.66, 2.79], [2.84, 0.97, 4.15], [1.92, 3.53, 4.15], [0.27, 1.64, 5.21], [4.49, 4.2, 5.21], [1.92, 4.88, 6.28], [2.84, 2.32, 6.28], [4.3, 0.61, 7.63], [0.46, 3.17, 7.63], [2.11, 1.28, 8.7], [2.65, 3.85, 8.7], [0.46, 4.53, 9.76], [4.3, 1.96, 9.76], [2.84, 0.25, 11.11], [1.92, 2.82, 11.11], [4.49, 3.49, 12.18], [0.27, 0.93, 12.18], [1.92, 4.16, 13.24], [2.84, 1.6, 13.24], [4.3, 5.04, 14.6], [0.47, 2.47, 14.61], [2.16, 0.54, 15.65], [2.64, 3.1, 15.65], [0.51, 3.93, 16.74], [1.9, 1.37, 18.04], [2.88, 3.94, 18.05], [0.26, 3.11, 19.14], [4.51, 0.55, 19.12], [2.85, 2.48, 20.18], [1.92, 5.04, 20.18], [0.47, 1.61, 21.54], [4.3, 4.18, 21.55], [2.65, 0.93, 22.6], [2.12, 3.5, 22.6], [4.3, 2.82, 23.67], [0.47, 0.26, 23.67], [1.92, 1.96, 25.02], [2.84, 4.53, 25.02], [4.5, 1.29, 26.08], [0.27, 3.85, 26.09], [2.84, 3.18, 27.15], [1.92, 0.61, 27.15], [0.46, 2.32, 28.5], [4.3, 4.89, 28.5], [2.11, 4.21, 29.57], [2.65, 1.64, 29.57], [4.3, 3.53, 30.63], [0.46, 0.97, 30.63], [1.92, 2.66, 31.99], [2.84, 0.1, 31.99], [0.46, 5.23, 2.79], [4.3, 7.79, 2.79], [2.84, 6.1, 4.15], [1.92, 8.66, 4.15], [0.27, 6.77, 5.21], [4.49, 9.34, 5.21], [1.92, 10.01, 6.28], [2.84, 7.45, 6.28], [4.3, 5.74, 7.63], [0.46, 8.3, 7.63], [2.11, 6.41, 8.7], [2.65, 8.98, 8.7], [0.46, 9.66, 9.76], [4.3, 7.09, 9.76], [2.84, 5.38, 11.11], [1.92, 7.95, 11.11], [4.49, 8.62, 12.18], [0.27, 6.06, 12.18], [1.92, 9.3, 13.24], [2.84, 6.73, 13.24], [4.3, 10.16, 14.61], [0.45, 7.6, 14.6], [2.13, 5.67, 15.64], [2.62, 8.22, 15.62], [4.26, 6.51, 16.74], [0.5, 9.06, 16.74], [1.88, 6.49, 18.04], [2.88, 9.04, 18.04], [0.25, 8.24, 19.14], [4.52, 5.68, 19.15], [2.84, 7.6, 20.18], [1.93, 10.17, 20.18], [0.46, 6.74, 21.54], [4.3, 9.3, 21.54], [2.65, 6.06, 22.6], [2.12, 8.63, 22.6], [4.3, 7.95, 23.67], [0.47, 5.38, 23.67], [1.92, 7.1, 25.02], [2.84, 9.66, 25.02], [4.5, 6.42, 26.09], [0.27, 8.98, 26.09], [2.84, 8.31, 27.15], [1.92, 5.74, 27.15], [0.46, 7.45, 28.5], [4.3, 10.02, 28.5], [2.11, 9.34, 29.57], [2.65, 6.77, 29.57], [4.3, 8.66, 30.63], [0.46, 6.1, 30.63], [1.92, 7.79, 31.99], [2.84, 5.23, 31.99], [5.22, 5.23, 2.79], [9.06, 7.79, 2.79], [7.6, 6.1, 4.15], [6.68, 8.66, 4.15], [5.03, 6.77, 5.21], [9.25, 9.34, 5.21], [6.68, 10.01, 6.28], [7.6, 7.45, 6.28], [9.06, 5.74, 7.63], [5.22, 8.3, 7.63], [6.87, 6.42, 8.7], [7.41, 8.98, 8.7], [5.22, 9.66, 9.76], [9.06, 7.09, 9.76], [7.6, 5.38, 11.11], [6.68, 7.95, 11.11], [9.25, 8.62, 12.18], [5.03, 6.06, 12.18], [6.68, 9.3, 13.24], [7.6, 6.74, 13.24], [9.06, 10.16, 14.61], [5.22, 7.6, 14.6], [6.9, 5.68, 15.63], [7.39, 8.24, 15.64], [9.03, 6.5, 16.74], [5.26, 9.07, 16.74], [6.65, 6.5, 18.04], [7.64, 9.06, 18.04], [5.01, 8.25, 19.14], [9.28, 5.68, 19.14], [7.61, 7.6, 20.18], [6.68, 10.17, 20.18], [5.23, 6.74, 21.54], [9.06, 9.3, 21.54], [7.42, 6.06, 22.6], [6.88, 8.63, 22.6], [9.06, 7.95, 23.67], [5.23, 5.39, 23.67], [6.68, 7.1, 25.02], [7.6, 9.66, 25.02], [9.26, 6.42, 26.09], [5.03, 8.98, 26.09], [7.6, 8.31, 27.15], [6.68, 5.74, 27.15], [5.22, 7.45, 28.5], [9.06, 10.02, 28.5], [6.87, 9.34, 29.57], [7.41, 6.77, 29.57], [9.06, 8.66, 30.63], [5.22, 6.1, 30.63], [6.68, 7.79, 31.99], [7.6, 5.23, 31.99], [5.22, 10.36, 2.79], [9.06, 12.92, 2.79], [7.6, 11.23, 4.15], [6.68, 13.79, 4.15], [5.03, 11.9, 5.21], [9.25, 14.46, 5.21], [6.68, 15.14, 6.28], [7.6, 12.58, 6.28], [9.06, 10.87, 7.63], [5.22, 13.43, 7.63], [6.87, 11.54, 8.7], [7.41, 14.11, 8.7], [5.22, 14.79, 9.76], [9.06, 12.22, 9.76], [7.6, 10.51, 11.11], [6.68, 13.08, 11.11], [9.25, 13.75, 12.18], [5.03, 11.19, 12.18], [6.68, 14.43, 13.24], [7.6, 11.86, 13.24], [9.06, 15.3, 14.6], [5.21, 12.74, 14.6], [6.88, 10.81, 15.64], [7.37, 13.38, 15.64], [9.02, 11.62, 16.74], [5.26, 14.23, 16.74], [6.64, 11.61, 18.05], [7.65, 14.19, 18.05], [5.03, 13.39, 19.15], [9.27, 10.81, 19.15], [7.6, 12.74, 20.18], [6.69, 15.3, 20.18], [5.22, 11.87, 21.54], [9.06, 14.43, 21.54], [7.41, 11.19, 22.6], [6.88, 13.76, 22.6], [9.06, 13.08, 23.67], [5.23, 10.52, 23.67], [6.68, 12.22, 25.02], [7.6, 14.79, 25.02], [9.26, 11.55, 26.09], [5.03, 14.11, 26.09], [7.6, 13.44, 27.15], [6.68, 10.87, 27.15], [5.22, 12.58, 28.5], [9.06, 15.14, 28.5], [6.87, 14.47, 29.57], [7.41, 11.9, 29.57], [9.06, 13.79, 30.63], [5.22, 11.23, 30.63], [6.68, 12.92, 31.99], [7.6, 10.36, 31.99]], "top_of_the_easiest_route_A": [[3.55, 3.13, 1.0], [1.21, 0.56, 1.0], [3.59, 0.56, 33.78], [1.17, 3.13, 33.78], [3.55, 8.26, 1.0], [1.21, 5.69, 1.0], [3.59, 5.69, 33.78], [1.17, 8.26, 33.78], [8.31, 8.26, 1.0], [5.97, 5.69, 1.0], [8.35, 5.69, 33.78], [5.93, 8.26, 33.78], [8.31, 13.39, 1.0], [5.97, 10.82, 1.0], [8.35, 10.82, 33.78], [5.93, 13.39, 33.78], [0.5, 3.77, 0.65], [4.26, 1.21, 0.65], [2.63, 4.59, 1.75], [2.13, 2.02, 1.75], [4.51, 2.02, 33.03], [0.25, 4.59, 33.03], [2.88, 3.77, 34.13], [1.88, 1.21, 34.13], [0.5, 8.9, 0.65], [4.26, 6.34, 0.65], [2.63, 9.72, 1.75], [2.13, 7.15, 1.75], [4.51, 7.15, 33.03], [0.25, 9.72, 33.03], [2.88, 8.9, 34.13], [1.88, 6.34, 34.13], [5.26, 8.9, 0.65], [9.02, 6.34, 0.65], [7.39, 9.72, 1.75], [6.89, 7.15, 1.75], [9.27, 7.15, 33.03], [5.01, 9.72, 33.03], [7.64, 8.9, 34.13], [6.64, 6.34, 34.13], [5.26, 14.03, 0.65], [9.02, 11.47, 0.65], [7.39, 14.85, 1.75], [6.89, 12.28, 1.75], [9.27, 12.28, 33.03], [5.01, 14.85, 33.03], [7.64, 14.03, 34.13], [6.64, 11.47, 34.13], [1.18, 3.44, 2.45], [3.58, 0.88, 2.45], [1.19, 0.18, 4.5], [3.57, 2.75, 4.5], [1.19, 3.07, 5.92], [3.57, 0.51, 5.92], [1.19, 4.95, 7.98], [3.57, 2.38, 7.98], [3.57, 0.14, 9.39], [1.18, 2.71, 9.39], [3.56, 2.02, 11.44], [1.19, 4.59, 11.45], [3.57, 4.9, 12.88], [1.17, 2.35, 12.86], [3.53, 1.64, 14.84], [1.19, 4.22, 14.93], [1.23, 1.99, 16.42], [3.55, 4.53, 16.41], [1.17, 4.59, 18.4], [3.6, 2.08, 18.48], [1.19, 1.71, 19.85], [3.57, 4.32, 19.87], [1.19, 4.97, 21.91], [3.57, 2.41, 21.92], [1.19, 2.07, 23.33], [3.58, 4.65, 23.33], [3.57, 2.75, 25.39], [1.19, 0.19, 25.39], [1.19, 2.42, 26.8], [3.57, 4.99, 26.8], [3.57, 3.1, 28.86], [1.19, 0.53, 28.86], [3.57, 0.2, 30.28], [1.19, 2.77, 30.28], [3.57, 3.45, 32.33], [1.19, 0.88, 32.33], [1.18, 8.57, 2.45], [3.58, 6.01, 2.45], [1.19, 5.31, 4.5], [3.57, 7.88, 4.5], [1.19, 8.2, 5.92], [3.57, 5.64, 5.92], [1.18, 10.08, 7.98], [3.57, 7.51, 7.98], [3.57, 5.27, 9.39], [1.19, 7.84, 9.4], [3.56, 7.14, 11.45], [1.18, 9.71, 11.46], [3.56, 10.01, 12.84], [1.19, 7.47, 12.88], [3.58, 6.75, 14.93], [1.17, 9.35, 14.93], [1.2, 7.09, 16.38], [3.52, 9.54, 16.35], [1.18, 9.7, 18.4], [3.59, 7.16, 18.38], [1.21, 6.84, 19.86], [3.57, 9.42, 19.86], [1.2, 10.1, 21.9], [3.58, 7.54, 21.9], [1.2, 7.2, 23.33], [3.58, 9.77, 23.33], [3.57, 7.88, 25.39], [1.19, 5.32, 25.39], [1.19, 7.55, 26.8], [3.57, 10.12, 26.8], [3.57, 8.23, 28.86], [1.19, 5.66, 28.86], [3.57, 5.33, 30.28], [1.19, 7.9, 30.28], [3.57, 8.58, 32.33], [1.19, 6.01, 32.33], [5.94, 8.57, 2.45], [8.33, 6.01, 2.45], [5.95, 5.31, 4.5], [8.33, 7.88, 4.5], [5.95, 8.2, 5.92], [8.33, 5.64, 5.92], [5.95, 10.08, 7.98], [8.33, 7.51, 7.98], [8.32, 5.27, 9.4], [5.95, 7.83, 9.4], [8.33, 7.14, 11.46], [5.96, 9.71, 11.45], [8.33, 10.04, 12.89], [5.95, 7.46, 12.87], [8.35, 6.79, 14.94], [5.94, 9.35, 14.92], [5.98, 7.07, 16.37], [8.32, 9.68, 16.39], [5.89, 9.85, 18.39], [8.35, 7.14, 18.39], [5.95, 6.87, 19.83], [8.3, 9.41, 19.84], [5.95, 10.1, 21.91], [8.33, 7.54, 21.9], [5.95, 7.21, 23.33], [8.33, 9.77, 23.32], [8.33, 7.88, 25.38], [5.95, 5.32, 25.38], [5.95, 7.55, 26.8], [8.33, 10.12, 26.8], [8.33, 8.23, 28.86], [5.95, 5.66, 28.86], [8.33, 5.33, 30.28], [5.95, 7.9, 30.28], [8.32, 8.58, 32.33], [5.95, 6.01, 32.33], [5.94, 13.7, 2.45], [8.33, 11.14, 2.45], [5.95, 10.44, 4.5], [8.33, 13.01, 4.5], [5.95, 13.33, 5.92], [8.33, 10.77, 5.92], [5.95, 15.2, 7.98], [8.33, 12.64, 7.98], [8.33, 10.4, 9.4], [5.95, 12.96, 9.4], [8.32, 12.28, 11.46], [5.95, 14.83, 11.46], [8.32, 15.17, 12.89], [5.95, 12.59, 12.89], [8.33, 11.93, 14.94], [5.95, 14.45, 14.99], [5.92, 12.08, 16.45], [8.31, 14.79, 16.4], [5.94, 14.85, 18.4], [8.37, 12.3, 18.4], [5.97, 12.01, 19.9], [8.33, 14.54, 19.86], [5.96, 15.24, 21.9], [8.34, 12.67, 21.92], [5.95, 12.34, 23.33], [8.33, 14.9, 23.33], [8.33, 13.01, 25.39], [5.95, 10.45, 25.39], [5.95, 12.68, 26.8], [8.33, 15.25, 26.8], [8.33, 13.36, 28.86], [5.95, 10.79, 28.86], [8.33, 10.46, 30.28], [5.95, 13.03, 30.28], [8.32, 13.71, 32.33], [5.95, 11.14, 32.33], [0.46, 0.1, 2.79], [4.3, 2.66, 2.79], [2.84, 0.96, 4.15], [1.92, 3.52, 4.15], [0.27, 1.63, 5.21], [4.49, 4.19, 5.21], [1.92, 4.87, 6.28], [2.84, 2.3, 6.28], [4.3, 0.59, 7.62], [0.46, 3.15, 7.62], [2.11, 1.26, 8.69], [2.64, 3.83, 8.69], [0.46, 4.5, 9.75], [4.3, 1.94, 9.75], [2.84, 0.21, 11.09], [1.91, 2.79, 11.09], [4.49, 3.45, 12.19], [0.26, 0.9, 12.17], [1.92, 4.13, 13.23], [2.82, 1.57, 13.19], [4.3, 4.98, 14.6], [0.48, 2.43, 14.6], [2.2, 0.52, 15.66], [2.66, 3.05, 15.66], [0.51, 3.91, 16.74], [1.91, 1.37, 18.05], [2.88, 3.96, 18.07], [0.24, 3.13, 19.14], [4.49, 0.64, 19.27], [2.82, 2.52, 20.21], [1.92, 5.07, 20.2], [0.46, 1.63, 21.55], [4.3, 4.21, 21.57], [2.65, 0.96, 22.61], [2.11, 3.52, 22.62], [4.3, 2.85, 23.69], [0.47, 0.28, 23.68], [1.92, 1.98, 25.03], [2.84, 4.55, 25.03], [4.49, 1.31, 26.1], [0.27, 3.87, 26.1], [2.84, 3.19, 27.16], [1.92, 0.62, 27.16], [0.46, 2.33, 28.51], [4.3, 4.9, 28.51], [2.11, 4.22, 29.58], [2.65, 1.65, 29.58], [4.3, 3.54, 30.63], [0.46, 0.97, 30.63], [1.92, 2.67, 32.0], [2.84, 0.1, 32.0], [0.46, 5.22, 2.79], [4.3, 7.79, 2.79], [2.84, 6.09, 4.15], [1.92, 8.65, 4.15], [0.27, 6.76, 5.21], [4.49, 9.32, 5.21], [1.92, 10.0, 6.28], [2.84, 7.43, 6.28], [4.3, 5.72, 7.62], [0.46, 8.28, 7.62], [2.11, 6.39, 8.69], [2.64, 8.95, 8.69], [0.46, 9.63, 9.75], [4.3, 7.06, 9.75], [2.84, 5.35, 11.1], [1.91, 7.91, 11.1], [4.49, 8.58, 12.15], [0.27, 6.03, 12.17], [1.91, 9.27, 13.23], [2.84, 6.69, 13.23], [4.28, 10.11, 14.53], [0.45, 7.57, 14.59], [2.14, 5.63, 15.63], [2.6, 8.17, 15.6], [4.25, 6.48, 16.72], [0.51, 9.05, 16.73], [1.88, 6.5, 18.04], [2.87, 9.02, 18.04], [0.26, 8.26, 19.16], [4.52, 5.73, 19.16], [2.86, 7.63, 20.19], [1.92, 10.18, 20.18], [0.47, 6.76, 21.56], [4.31, 9.32, 21.56], [2.65, 6.09, 22.62], [2.12, 8.65, 22.61], [4.3, 7.97, 23.68], [0.46, 5.4, 23.68], [1.92, 7.11, 25.03], [2.84, 9.68, 25.03], [4.5, 6.44, 26.1], [0.27, 9.0, 26.1], [2.84, 8.32, 27.16], [1.92, 5.76, 27.16], [0.46, 7.46, 28.51], [4.3, 10.03, 28.51], [2.11, 9.35, 29.58], [2.65, 6.78, 29.58], [4.3, 8.67, 30.63], [0.46, 6.1, 30.63], [1.92, 7.8, 32.0], [2.84, 5.23, 32.0], [5.22, 5.22, 2.79], [9.06, 7.79, 2.79], [7.6, 6.09, 4.15], [6.68, 8.65, 4.15], [5.03, 6.76, 5.21], [9.25, 9.32, 5.21], [6.68, 10.0, 6.28], [7.6, 7.43, 6.28], [9.05, 5.72, 7.62], [5.22, 8.28, 7.62], [6.87, 6.39, 8.69], [7.41, 8.96, 8.69], [5.22, 9.63, 9.75], [9.06, 7.06, 9.76], [7.6, 5.35, 11.11], [6.68, 7.91, 11.1], [9.25, 8.59, 12.17], [5.03, 6.02, 12.17], [6.68, 9.26, 13.22], [7.6, 6.7, 13.23], [9.08, 10.13, 14.58], [5.22, 7.54, 14.56], [6.91, 5.64, 15.63], [7.38, 8.22, 15.63], [9.04, 6.49, 16.74], [4.92, 10.45, 16.88], [6.65, 6.48, 18.05], [7.6, 9.11, 18.03], [5.02, 8.32, 19.08], [9.28, 5.7, 19.15], [7.6, 7.64, 20.18], [6.68, 10.21, 20.2], [5.23, 6.77, 21.54], [9.06, 9.32, 21.55], [7.41, 6.09, 22.61], [6.87, 8.65, 22.61], [9.06, 7.97, 23.68], [5.23, 5.42, 23.68], [6.68, 7.12, 25.03], [7.6, 9.68, 25.03], [9.25, 6.44, 26.1], [5.03, 9.0, 26.1], [7.6, 8.32, 27.16], [6.68, 5.76, 27.16], [5.22, 7.46, 28.51], [9.06, 10.03, 28.51], [6.87, 9.35, 29.58], [7.41, 6.78, 29.58], [9.06, 8.67, 30.63], [5.22, 6.1, 30.63], [6.68, 7.8, 32.0], [7.6, 5.23, 32.0], [5.22, 10.35, 2.79], [9.06, 12.92, 2.79], [7.6, 11.22, 4.15], [6.68, 13.78, 4.15], [5.03, 11.89, 5.21], [9.25, 14.45, 5.21], [6.68, 15.13, 6.28], [7.6, 12.56, 6.28], [9.06, 10.85, 7.62], [5.22, 13.41, 7.62], [6.87, 11.52, 8.69], [7.4, 14.08, 8.69], [5.22, 14.76, 9.76], [9.06, 12.2, 9.76], [7.6, 10.48, 11.1], [6.67, 13.05, 11.1], [9.24, 13.72, 12.17], [5.02, 11.16, 12.16], [6.67, 14.38, 13.25], [7.6, 11.83, 13.23], [9.07, 15.27, 14.6], [5.19, 12.64, 14.65], [6.96, 10.76, 15.6], [7.37, 13.33, 15.65], [9.03, 11.61, 16.74], [5.26, 14.24, 16.76], [6.68, 11.68, 18.11], [7.66, 14.2, 18.06], [5.02, 13.44, 19.22], [9.28, 10.83, 19.16], [7.62, 12.77, 20.22], [6.69, 15.34, 20.19], [5.23, 11.91, 21.59], [9.07, 14.46, 21.56], [7.42, 11.22, 22.62], [6.88, 13.79, 22.62], [9.06, 13.1, 23.69], [5.22, 10.54, 23.69], [6.68, 12.25, 25.03], [7.6, 14.81, 25.03], [9.25, 11.56, 26.1], [5.03, 14.13, 26.1], [7.6, 13.45, 27.16], [6.68, 10.88, 27.16], [5.22, 12.59, 28.51], [9.06, 15.16, 28.51], [6.87, 14.48, 29.58], [7.41, 11.91, 29.58], [9.06, 13.8, 30.63], [5.22, 11.23, 30.63], [6.68, 12.93, 32.0], [7.6, 10.36, 32.0]]}, "notes_on_the_results": {"doubts": ["For the O vacancy, at the boundary: the final single point at its highest point along [2-1-10] is magnetic, which lowers it by 0.24 eV in r²SCAN, and it wasn't relaxed in that state.", "For the O vacancy, at the boundary: the final single point at its highest point along [01-1-1] is magnetic, which lowers it by 0.27 eV in r²SCAN, and it wasn't relaxed in that state.", "For the O vacancy, in the perfect crystal: the final single point at its highest point in any direction is magnetic, which lowers it by 0.12 eV in r²SCAN, and it wasn't relaxed in that state."]}, "run_times": ["search for forms and paths on the learned potential PET-MAD, 2 runs (399 atoms): 78 to 2,850 s each on 16 vCPUs (AMD EPYC, Intel Xeon).", "r²SCAN relaxations of forms, paths and saddles in the DFT code, 18 runs (399 atoms): 266 to 7,215 s each on 16 vCPUs (AMD EPYC, AMD EPYC 9755, Intel Xeon, Intel Xeon 6975P-C, Intel Xeon Platinum 8375C).", "search for forms and paths on the learned potential PET-MAD, 11 runs (269 to 399 atoms): 2 to 4,870 s each on 8 vCPUs (AMD EPYC, Intel Xeon).", "r²SCAN relaxations of forms, paths and saddles in the DFT code (399 atoms): 7,426 s on 32 vCPUs (Intel Xeon).", "r²SCAN single point, with a search for lower electronic states, in the DFT code, 6 runs (399 atoms): 22 to 69 s each on one H100.", "HSE06 stresses of the perfect crystal, for its lattice, in the DFT code (10 atoms): 20 s on 16 vCPUs (AMD EPYC).", "HSE06 single point, with a search for lower electronic states, in the DFT code, 5 runs (399 atoms): 51 to 137 s each on one H100.", "r²SCAN electronic permittivity of the perfect crystal (10 atoms): 19 s on 16 vCPUs (AMD EPYC).", "DD-PBE0 stresses of the perfect crystal, for its lattice, in the DFT code (10 atoms): 20 s on 16 vCPUs (AMD EPYC).", "DD-PBE0 single point, with a search for lower electronic states, in the DFT code, 5 runs (399 atoms): 73 to 278 s each on one H100.", "PBEsol stresses of the perfect crystal, for its lattice, in the DFT code (10 atoms): 5 s on 16 vCPUs (AMD EPYC).", "PBEsol single point, with a search for lower electronic states, in the DFT code, 5 runs (399 atoms): 17 to 50 s each on one H100.", "r²SCAN single point, with a search for lower electronic states, in the DFT code (400 atoms): 360 s on 16 vCPUs (AMD EPYC).", "HSE06 single point, with a search for lower electronic states, in the DFT code, 5 runs (269 to 400 atoms): 25 to 61 s each on one H200.", "DD-PBE0 single point, with a search for lower electronic states, in the DFT code, 5 runs (269 to 400 atoms): 35 to 86 s each on one H200.", "PBEsol single point, with a search for lower electronic states, in the DFT code (400 atoms): 411 s on 16 vCPUs (AMD EPYC).", "r²SCAN band edges of the perfect crystal (10 atoms): 4 s on 16 vCPUs (AMD EPYC).", "HSE06 band edges of the perfect crystal (10 atoms): 11 s on 16 vCPUs (AMD EPYC).", "DD-PBE0 band edges of the perfect crystal (10 atoms): 11 s on 16 vCPUs (AMD EPYC).", "PBEsol band edges of the perfect crystal (10 atoms): 4 s on 16 vCPUs (AMD EPYC).", "r²SCAN relaxations of forms, paths and saddles in the DFT code, 4 runs (269 atoms): 311 to 2,459 s each on 8 vCPUs (AMD EPYC, Intel Xeon).", "r²SCAN single point, with a search for lower electronic states, in the DFT code, 4 runs (269 to 270 atoms): 257 to 2,380 s each on 8 vCPUs (AMD EPYC, Intel Xeon).", "PBEsol single point, with a search for lower electronic states, in the DFT code, 4 runs (269 to 270 atoms): 167 to 332 s each on 8 vCPUs (AMD EPYC)."]}